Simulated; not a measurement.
{"reaction": "IrHF5 + SiH4 → IrH2F4 + SiH3F", "what": "Exchange of ligands in the gas: F on Ir changes places with H on the Si of SiH4.", "about": "One reaction of two uncharged molecules in the gas. The first is a precursor for atomic layer or chemical vapour deposition, a fragment of one or the product of its earlier exchanges, and the other a co-reactant, etchant, by-product or radical that it may meet. Such reactions run where doses overlap, and are only analogues of those on a surface. The reaction was listed by rule, so the same pair may react faster in another way, and its molecules may never have been made. Each is taken as a monomer, though some, such as BH3 and many of Al's, dimerise. Formulas show which atoms are joined, and no multiple bonds.", "method": {"program": "PySCF 2.15.1, in Gaussian basis sets with density fitting. Elements beyond Kr have scalar-relativistic core potentials, and lighter ones no relativity.", "search": "The learned potential OrbMol-v2 searched each molecule's shapes, conformers and spins. It sought the path from random guesses with the bonds half made, and by drawing the free molecules together, and followed each saddle down on both sides. Isomers of one complex are taken to interconvert freely.", "structures": "The lowest few forms of each molecule and the lowest path's saddles were relaxed in ωB97X-D3(BJ), in def2-TZVP with def2-SVP on C and H. So were that path's intermediates, and the reactants' complex and the deepest one where the potential binds them by over 34 kJ/mol, in one whole spin. That functional also gave the harmonic vibrations (by finite differences), the dipoles, the Mayer bond orders and the Hirshfeld charges, whose free atoms are spherical, spin-restricted Hartree–Fock ones.", "energies": "Single points on those structures in def2-TZVPD, with no counterpoise correction. ωB97M-V is the main method, and each molecule has the spin that is lowest in it. Open shells are unrestricted, and so is a singlet saddle, pair's complex or molecule with a partly filled d shell, where ωB97X-D3(BJ) finds that lower. Those states were tested for stability only in that functional, from which the others start. The d⁰ molecules of Cr, Ru and Os were tested too, unless a doubt says otherwise, but are taken as open shells only where all four functionals prefer that by 8 kJ/mol or more, since exact exchange favours it. Other singlet molecules are restricted and untested. r²SCAN has no exact exchange, and usually puts barriers too low. Spin–orbit coupling is left out, but for the levels of free O, OH and halogen atoms, which are from separate first-order PBE0 runs in our DFT code.", "CCSD(T)": "On restricted Hartree–Fock orbitals with a frozen core, in def2-TZVPP, plus MP2's change on going to def2-QZVPP. It isn't extrapolated to a complete basis. Transition metals' outer s and p shells, and the d shells of Ga to Br and In to I, are correlated in these valence bases with no counterpoise correction, which overbinds their saddles and complexes (by up to 26 kJ/mol, or 39%, in a few tests in MP2).", "thermal_terms": "Ideal gases at 1 bar, of rigid rotors with unscaled harmonic vibrations, each in one conformer. The entropy of modes under about 100 cm⁻¹ is damped by Grimme's formula. All the methods share these terms."}, "known_errors": ["Against measurements on small molecules, ωB97M-V missed three of our five marks. Its reaction enthalpies are off by 7 kJ/mol on average (8%) in 27 cases with no transition metal, which passed, and by 20 (24%) in 14 with one, which missed. Its 16 rates of abstraction are off threefold on average, which passed. Its 12 other rates are off twentyfold, and their changes between like cases by 106%, which missed. The worst are its only two of transition metals: Ti(NMe2)4 with NH3 is ten million times too slow, for no known reason, and Fe(CO)4 with H2, which changes spin, 20,000 times too fast. Its 20 activation energies are off by 7 kJ/mol (42%), which missed. In that order CCSD(T), which lacks that Ti case, is off by 6%, 16%, elevenfold, eightfold and 21%. Four more cases have no calculated rate. Nearly all the rates are of silanes and germanes, and none is of Mo, W, Ru, Rh or Ir, nor of an exchange between centres, a silylation, an addition to an oxo or a transfer of O.", "In 47 random cases with a rate, most of them small, a separate search from other random starts gave one over ten times higher in 1 (2%), by 300,000 times, and over ten times lower in 2.", "DFT refines only the potential's lowest saddle for a stage, unless that fails. "], "molecules": {"IrHF5": {"spin": "quartet", "reacting_bonds": ["Ir–F 1.91 Å, order 0.77"], "charges_e": ["Ir +0.77"], "dipole_D": 2.1, "symmetry_number": 4}, "SiH4": {"spin": "singlet", "reacting_bonds": ["Si–H 1.48 Å, order 0.96"], "charges_e": ["Si +0.29"], "dipole_D": 0.0, "symmetry_number": 12}, "IrH2F4": {"spin": "doublet", "reacting_bonds": ["Ir–H 1.54 Å, order 0.81"], "charges_e": ["Ir +0.66"], "dipole_D": 2.04, "symmetry_number": 2}, "SiH3F": {"spin": "singlet", "reacting_bonds": ["Si–F 1.61 Å, order 1.06"], "charges_e": ["Si +0.43"], "dipole_D": 1.32, "symmetry_number": 3}}, "reaction_enthalpy_at_298_K_kJ_mol": {"ωB97M-V": -281.9, "PW6B95-D3(BJ)": -260.8, "PBE0-D3(BJ)": -247.2, "r²SCAN-D4": -199.2, "CCSD(T)": -287.9, "range": "88.7 kJ/mol, 35% of their mean size", "signs": "agree"}, "of_which_zero_point_kJ_mol": 4.2, "reaction_entropy_at_298_K_J_mol_K": 16.1, "ωB97M-V_reaction_free_energy_at_1_bar_kJ_mol": {"100 °C": -288.2, "200 °C": -290.2, "300 °C": -292.3, "400 °C": -294.4}, "paths": [{"whole_spin": "doublet", "tries": 240, "path": "None was found, which doesn't show that the reaction is slow."}, {"whole_spin": "quartet", "tries": 240, "path": "None was found, which doesn't show that the reaction is slow.", "lowest_complexes_found": [{"what": "the reactants' complex", "enthalpy_over_the_free_reactants_at_298_K_kJ_mol": {"ωB97M-V": -2.5, "PW6B95-D3(BJ)": -3.4, "PBE0-D3(BJ)": -2.5, "r²SCAN-D4": -1.4, "range": "2.0 kJ/mol, of values near zero", "signs": "too near zero to tell"}, "entropy_at_298_K_J_mol_K": -84.5, "parting": ["Ir–F 1.84 Å, order 0.93", "Si–H 1.49 Å, order 0.94"], "forming": ["Ir–H 3.65 Å, order 0.00", "Si–F 3.25 Å, order 0.00"], "charge_on_the_first_reactants_atoms_e": 0.03, "spin_on_them": 3.0}]}], "doubts": ["An open 5d shell has strong spin–orbit coupling, which is left out, and can move these energies by tens of kJ/mol.", "Some of these results are doubtful; see the notes after them."], "notes_on_the_results": {"doubts": ["In ωB97X-D3(BJ) IrH2F4 has a quartet form at least 32 kJ/mol lower, in which a new H–H bond has formed and a ligand has left the Ir, so it may not last."]}, "run_times": ["search over shapes, conformers and spins, with the learned potential OrbMol-v2, 4 runs (5 to 7 atoms): 13 to 36 s each on 4 vCPUs (Intel Xeon).", "ωB97X-D3(BJ) relaxations and vibrations, and single points in four functionals, in PySCF, 2 runs (7 atoms): 4,571 to 5,098 s each on 16 vCPUs (AMD EPYC, Intel Xeon).", "ωB97X-D3(BJ) relaxations and vibrations, and single points in four functionals, in PySCF, 2 runs (5 atoms): 24 to 30 s each on 4 vCPUs (AMD EPYC).", "search for a reaction's path, with the learned potential OrbMol-v2, 4 runs (12 atoms): 226 to 514 s each on 16 vCPUs (AMD EPYC, Intel Xeon).", "ωB97X-D3(BJ) relaxation of a complex, its vibrations, and single points in four functionals, in PySCF (12 atoms): 2,316 s on 8 vCPUs (AMD EPYC).", "CCSD(T) in a triple-zeta basis, and MP2 in that and a quadruple-zeta one, in PySCF, 2 runs (7 atoms): 3,116 to 3,428 s each on 16 vCPUs (AMD EPYC).", "CCSD(T) in a triple-zeta basis, and MP2 in that and a quadruple-zeta one, in PySCF, 2 runs (5 atoms): 18 to 38 s each on 4 vCPUs (AMD EPYC)."]}